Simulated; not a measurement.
{"subject": "Diffusion of Ta's own atoms along the Σ3 (112)[1-10] symmetric tilt boundary of Ta (bcc)", "series": ["Solutes and the host's own atoms diffusing along the Σ3 (112)[1-10] symmetric tilt boundary of Ta (bcc), in which the moving element changes", "Diffusion of the host's own atoms along grain boundaries of Ta (bcc), in which the boundary changes", "Diffusion of the host's own atoms along the Σ3 (112)[1-10] symmetric tilt boundary of metals, in which the host changes"], "method": "Plane-wave PAW r²SCAN, at a cutoff of 330 eV, with no spin–orbit coupling, zero-point energy, tunnelling or entropy. The periodic cell has 108 sites and one defect, 9.3 Å from its images. Its size is fixed, as are the atoms at its second boundary, 12.2 Å away. The perfect crystal's cell has 128 sites, and meshes that are about as dense. A learned potential proposed the defect's forms and the hops between them, some of several atoms at once, within about 4.5 Å of the boundary. An optimiser of ours then relaxed on r²SCAN's forces the forms that might be lowest, and the forms and saddles of the lowest routes, aiming at 0.03 eV/Å, on 5 k-points and with a Gaussian smearing of 0.25 eV. Those runs had no spin. Hops in which atoms pass from site to site in a ring round the cell were left out. Each relaxed hop was traced from end to end, in steps that move no atom by more than about 1 Å, so a short one may have no points but its ends and its top. No frequencies were calculated. Each energy is a single point on 30 k-points, with a search for lower electronic states, extrapolated from a smearing of 0.15 eV. There the program solves a few k-points and interpolates to the rest, and the search's trials take a coarser mesh. The other methods are such single points on r²SCAN's deciding structures, on 30 k-points, scaled to their own volume of Ta: PBEsol (300 eV, lengths × 0.9924) and RPBE (300 eV, lengths × 1.0104). Lengths, charges and moments are r²SCAN's. A route is a chain of hops that carries the defect on without end, at least partly along the named direction, and its migration barrier is its highest point over that defect's lowest form. An activation energy adds the cost of forming that defect, with the host's atoms taken from or given to the perfect crystal.", "known_errors": "In random cases without a gap, a second search, twice as hard and on another potential, changed the easiest direction's value by 0.03 eV on average (2% of the mean value), and by over 0.1 eV in 4 of 32, and the other direction's by 0.02 eV on average (1% of the mean value), and by over 0.1 eV in 3 of 32. In tests, mostly of metals' grain boundaries, a new search in a cell of about twice the area changed the easiest direction's value by 0.15 eV on average (8% of the mean value), and by over 0.1 eV in 7 of 12, and the other direction's by 0.13 eV on average (6% of the mean value), and by over 0.1 eV in 3 of 11. One ordered boundary or interface at 0 K isn't a real one, which is more disordered and has many routes.", "lab_check": "This sort missed its lab check, of activation energies in metals. Differences between guests in one metal were off by 0.41 eV, or 148% of their measured size. Differences between metals' self-diffusion were off by 0.50 eV, or 54% of their measured size. Most guests' measurements are of the triple product, which includes segregation, and were compared with the route's top over the guest in the perfect crystal. The median of three of our higher-energy boundaries stood for a polycrystal. Each was taken in its easiest direction, though a real polycrystal needs the harder ones too.", "clean_boundary": {"method": "r²SCAN", "crystal": "bcc", "sigma": 3, "disorientation_deg": 60.0, "energy_J_m2": 0.256, "excess_volume_A": 0.04, "work_of_separation_J_m2": 5.55, "roomiest_hole_radius_A": 1.9, "roomiest_hole_radius_in_the_bulk_A": 1.85, "repeat_in_coincidence_cells": 1, "found_by": "A search of 3,547 trials on interatomic potentials, ranked by the learned PET-MAD, varied the grains' slide, the boundary's number of atoms and its repeat, at the crystal's composition. r²SCAN relaxed the lowest candidates, and this is the lowest of those that ended soundly, or the simplest that ties with it."}, "in_the_perfect_crystal": [{"defect": "the Ta vacancy", "searched": {"PET-MAD": {"starts": 5, "forms": 1, "paths": 2}, "r²SCAN": {"forms": 1, "paths": 1}}, "forms": [{"form": "A", "emptiest_Ta_site_before_it_was_emptied": {"neighbours_A": {"Ta": [2.86, 2.86, 2.86, 2.86, 2.86, 2.86, 2.86, 2.86, 3.3, 3.3, 3.3, 3.3, 3.3, 3.3]}, "next_atom_beyond_those_A": 4.67, "Voronoi_volume_A3": 18.0}, "nearest_atom_to_that_site_now_A": 2.7, "over_the_lowest_form_eV": {"r²SCAN": 0.0}}], "formation_energy_eV": {"r²SCAN": 3.07, "PBEsol": 3.09, "RPBE": 2.85}, "main_hops": [{"hop": 1, "between_forms": ["A", "A"], "atoms_that_move_A": [["Ta", 2.53]], "Ta_at_the_top": {"neighbours_A": {"Ta": [2.79, 2.79, 2.79, 2.8, 2.8, 2.8]}, "next_atom_beyond_those_A": 3.43, "Voronoi_volume_A3": 21.2, "Bader_charge_e": -0.01}, "top_over_its_two_ends_eV": {"r²SCAN": [0.82, 0.82]}, "top_over_the_lowest_form_eV": {"r²SCAN": 0.82}}], "lowest_route_in_any_direction": {"hops_in_a_repeat": 1, "repeat_A": 2.86, "highest_hop": 1, "migration_barrier_eV": {"r²SCAN": 0.82, "PBEsol": 0.75, "RPBE": 0.73}}}, {"defect": "the Ta interstitial", "searched": {"PET-MAD": {"starts": 35, "forms": 2, "paths": 24}, "r²SCAN": {"forms": 2, "paths": 1}}, "forms": [{"form": "A", "Ta_atom_farthest_off_a_site": {"neighbours_A": {"Ta": [2.44, 2.44, 2.8, 2.8, 2.8, 2.8, 2.81, 2.81]}, "next_atom_beyond_those_A": 3.61, "Voronoi_volume_A3": 16.5, "from_the_nearest_Ta_site_A": 1.41, "Bader_charge_e": -0.47}, "host_atoms_well_off_their_sites": 3, "over_the_lowest_form_eV": {"r²SCAN": 0.0}}, {"form": "B", "Ta_atom_farthest_off_a_site": {"neighbours_A": {"Ta": [2.35, 2.5, 2.5, 2.76, 2.76, 3.06, 3.07, 3.07, 3.08]}, "next_atom_beyond_those_A": 3.43, "Voronoi_volume_A3": 16.3, "from_the_nearest_Ta_site_A": 1.18, "Bader_charge_e": -0.51}, "host_atoms_well_off_their_sites": 2, "over_the_lowest_form_eV": {"r²SCAN": 0.72}}], "formation_energy_eV": {"r²SCAN": 4.92, "PBEsol": 5.14, "RPBE": 4.86}, "main_hops": [{"hop": 1, "between_forms": ["A", "A"], "atoms_that_move_A": [["Ta", 0.84], ["Ta", 0.83], ["Ta", 0.83]], "Ta_at_the_top": {"neighbours_A": {"Ta": [2.44, 2.45, 2.75, 2.76, 2.76, 2.91, 2.92, 2.92]}, "next_atom_beyond_those_A": 3.31, "Voronoi_volume_A3": 16.5, "Bader_charge_e": -0.41}, "top": "Its higher end, as no barrier was found between the two.", "top_over_its_two_ends_eV": {"r²SCAN": [0.0, 0.0]}, "top_over_the_lowest_form_eV": {"r²SCAN": 0.0}}], "lowest_route_in_any_direction": {"hops_in_a_repeat": 1, "repeat_A": 5.72, "highest_hop": 1, "migration_barrier_eV": {"r²SCAN": 0.0, "PBEsol": 0.0, "RPBE": 0.0}}}], "at_the_boundary": [{"defect": "the Ta vacancy", "searched": {"PET-MAD": {"starts": 15, "forms": 5, "paths": 24}, "r²SCAN": {"forms": 3, "paths": 2, "further_tops_looked_at": 2}}, "forms": [{"form": "A", "emptiest_Ta_site_before_it_was_emptied": {"height_A": 2.08, "neighbours_A": {"Ta": [2.81, 2.83, 2.84, 2.84, 2.86, 2.86, 2.86, 2.86, 3.28, 3.29, 3.29, 3.38, 3.38, 3.58]}, "next_atom_beyond_those_A": 4.4, "Voronoi_volume_A3": 18.0}, "nearest_atom_to_that_site_now_A": 2.56, "over_the_lowest_form_eV": {"r²SCAN": 0.0}}, {"form": "B", "emptiest_Ta_site_before_it_was_emptied": {"height_A": 0.67, "neighbours_A": {"Ta": [2.81, 2.86, 2.86, 2.86, 2.86, 2.91, 3.05, 3.05, 3.05, 3.05, 3.26, 3.38, 3.38, 3.58]}, "next_atom_beyond_those_A": 4.4, "Voronoi_volume_A3": 18.4}, "nearest_atom_to_that_site_now_A": 2.39, "over_the_lowest_form_eV": {"r²SCAN": 0.3}}, {"form": "C", "emptiest_Ta_site_before_it_was_emptied": {"height_A": 3.39, "neighbours_A": {"Ta": [2.84, 2.84, 2.86, 2.86, 2.86, 2.87, 2.87, 2.91, 3.26, 3.29, 3.29, 3.3, 3.3, 3.32]}, "next_atom_beyond_those_A": 4.66, "Voronoi_volume_A3": 18.0}, "nearest_atom_to_that_site_now_A": 2.67, "over_the_lowest_form_eV": {"r²SCAN": 0.51}}], "formation_energy_eV": {"r²SCAN": 2.75, "PBEsol": 2.75, "RPBE": 2.52}, "main_hops": [{"hop": 1, "between_forms": ["A", "A"], "atoms_that_move_A": [["Ta", 2.42]], "Ta_at_the_top": {"height_A": 1.97, "neighbours_A": {"Ta": [2.8, 2.8, 2.81, 2.82, 2.83, 2.83, 3.11, 3.4, 3.4, 3.49, 3.49, 3.53]}, "next_atom_beyond_those_A": 3.97, "Voronoi_volume_A3": 21.0, "Bader_charge_e": 0.02}, "top_over_its_two_ends_eV": {"r²SCAN": [0.42, 0.42]}, "top_over_the_lowest_form_eV": {"r²SCAN": 0.42}}, {"hop": 2, "between_forms": ["B", "A"], "atoms_that_move_A": [["Ta", 2.57]], "Ta_at_the_top": {"height_A": 1.38, "neighbours_A": {"Ta": [2.74, 2.79, 2.79, 2.79, 2.85, 2.89, 3.18, 3.39, 3.42, 3.42, 3.42, 3.45]}, "next_atom_beyond_those_A": 4.19, "Voronoi_volume_A3": 20.8, "Bader_charge_e": 0.0}, "top_over_its_two_ends_eV": {"r²SCAN": [0.45, 0.75]}, "top_over_the_lowest_form_eV": {"r²SCAN": 0.75}}], "lowest_route_along_[1-10]": {"hops_in_a_repeat": 2, "repeat_A": {"[1-10]": 4.67, "[11-1]": 0.0}, "highest_hop": 2, "migration_barrier_eV": {"r²SCAN": 0.75, "PBEsol": 0.73, "RPBE": 0.69}}, "lowest_route_along_[11-1]": {"hops_in_a_repeat": 1, "repeat_A": {"[1-10]": 0.0, "[11-1]": 2.86}, "highest_hop": 1, "migration_barrier_eV": {"r²SCAN": 0.42, "PBEsol": 0.4, "RPBE": 0.37}}}, {"defect": "the Ta interstitial", "searched": {"PET-MAD": {"starts": 69, "forms": 11, "paths": 686}, "r²SCAN": {"forms": 5, "paths": 7, "further_tops_looked_at": 12}}, "forms": [{"form": "A", "Ta_atom_farthest_off_a_site": {"height_A": 1.87, "neighbours_A": {"Ta": [2.45, 2.48]}, "next_atom_beyond_those_A": 2.8, "Voronoi_volume_A3": 16.8, "from_the_nearest_Ta_site_A": 1.3, "Bader_charge_e": -0.27}, "host_atoms_well_off_their_sites": 3, "over_the_lowest_form_eV": {"r²SCAN": 0.0}}, {"form": "B", "Ta_atom_farthest_off_a_site": {"height_A": 3.14, "neighbours_A": {"Ta": [2.39, 2.45, 2.7, 2.84, 2.85, 2.99, 3.0, 3.01, 3.01, 3.07]}, "next_atom_beyond_those_A": 3.56, "Voronoi_volume_A3": 16.5, "from_the_nearest_Ta_site_A": 1.45, "Bader_charge_e": -0.37}, "host_atoms_well_off_their_sites": 9, "over_the_lowest_form_eV": {"r²SCAN": 0.43}}, {"form": "C", "Ta_atom_farthest_off_a_site": {"height_A": 0.61, "neighbours_A": {"Ta": [2.44, 2.47, 2.62, 2.7, 2.7, 2.75, 2.92, 2.93]}, "next_atom_beyond_those_A": 3.61, "Voronoi_volume_A3": 16.2, "from_the_nearest_Ta_site_A": 1.39, "Bader_charge_e": -0.67}, "host_atoms_well_off_their_sites": 2, "over_the_lowest_form_eV": {"r²SCAN": 0.86}}, {"form": "D", "Ta_atom_farthest_off_a_site": {"height_A": 1.48, "neighbours_A": {"Ta": [2.39, 2.45, 2.64, 2.68, 2.84, 2.86, 2.97]}, "next_atom_beyond_those_A": 3.03, "Voronoi_volume_A3": 16.2, "from_the_nearest_Ta_site_A": 1.28, "Bader_charge_e": -0.46}, "host_atoms_well_off_their_sites": 2, "over_the_lowest_form_eV": {"r²SCAN": 1.22}}], "formation_energy_eV": {"r²SCAN": 3.83, "PBEsol": 4.06, "RPBE": 3.86}, "main_hops": [{"hop": 1, "between_forms": ["A", "A"], "atoms_that_move_A": [["Ta", 0.51]], "Ta_at_the_top": {"height_A": 2.1, "neighbours_A": {"Ta": [2.44, 2.45]}, "next_atom_beyond_those_A": 2.78, "Voronoi_volume_A3": 16.7, "Bader_charge_e": -0.29}, "top_over_its_two_ends_eV": {"r²SCAN": [0.0, 0.0]}, "top_over_the_lowest_form_eV": {"r²SCAN": 0.0}}, {"hop": 2, "between_forms": ["C", "C"], "atoms_that_move_A": [["Ta", 3.0], ["Ta", 1.15], ["Ta", 1.12]], "Ta_at_the_top": {"height_A": 0.33, "neighbours_A": {"Ta": [2.38, 2.51, 2.51, 2.67, 2.82, 2.83, 2.93]}, "next_atom_beyond_those_A": 3.12, "Voronoi_volume_A3": 16.2, "Bader_charge_e": -0.53}, "top_over_its_two_ends_eV": {"r²SCAN": [0.44, 0.44]}, "top_over_the_lowest_form_eV": {"r²SCAN": 1.3}}], "lowest_route_along_[1-10]": {"hops_in_a_repeat": 2, "repeat_A": {"[1-10]": 4.67, "[11-1]": 0.0}, "highest_hop": 2, "migration_barrier_eV": {"r²SCAN": 1.3, "PBEsol": 1.21, "RPBE": 1.17}}, "lowest_route_along_[11-1]": {"hops_in_a_repeat": 1, "repeat_A": {"[1-10]": 0.0, "[11-1]": 2.86}, "highest_hop": 1, "migration_barrier_eV": {"r²SCAN": 0.0, "PBEsol": 0.0, "RPBE": 0.0}}}], "result": {"in the perfect crystal": {"carried_in_r²SCAN_by": "the Ta vacancy", "activation_energy_eV": {"r²SCAN": 3.89, "PBEsol": 3.84, "RPBE": 3.58}}, "along [1-10]": {"carried_in_r²SCAN_by": "the Ta vacancy", "activation_energy_eV": {"r²SCAN": 3.5, "PBEsol": 3.48, "RPBE": 3.21}}, "along [11-1]": {"carried_in_r²SCAN_by": "the Ta vacancy", "activation_energy_eV": {"r²SCAN": 3.17, "PBEsol": 3.15, "RPBE": 2.89}}, "easiest_direction_less_the_perfect_crystal_eV": {"r²SCAN": -0.72, "PBEsol": -0.69, "RPBE": -0.69}, "agreement": "The methods agree on the sign. In r²SCAN, PBEsol and RPBE the activation energy is lower along the boundary. They span 0.03 eV, or 4% of the largest.", "log10_rates": {"about": "The common logarithm of (kT/h) exp(−E/kT), per second, with that activation energy as E. The prefactor is assumed, and entropies and correlation are left out, so it may be off by a few powers of ten.", "at_100_C": {"easiest direction": {"r²SCAN": -29.9, "PBEsol": -29.7, "RPBE": -26.1, "spread": 3.8}, "perfect crystal": {"r²SCAN": -39.6, "PBEsol": -39.0, "RPBE": -35.5, "spread": 4.1}}, "at_400_C": {"easiest direction": {"r²SCAN": -10.6, "PBEsol": -10.4, "RPBE": -8.5, "spread": 2.1}, "perfect crystal": {"r²SCAN": -16.0, "PBEsol": -15.6, "RPBE": -13.7, "spread": 2.3}}}}, "structures": {"of": "the Ta vacancy, at the boundary, relaxed in r²SCAN", "cell_A": [[9.3474, 0.0, 0.0], [4.6737, 8.5862, 0.0], [0.0, 0.0, 24.359]], "boundary_at_z_A": 12.18, "symbols": "Ta Ta Ta Ta Ta Ta Ta Ta Ta Ta Ta Ta Ta Ta Ta Ta Ta Ta Ta Ta Ta Ta Ta Ta Ta Ta Ta Ta Ta Ta Ta Ta Ta Ta Ta Ta Ta Ta Ta Ta Ta Ta Ta Ta Ta Ta Ta Ta Ta Ta Ta Ta Ta Ta Ta Ta Ta Ta Ta Ta Ta Ta Ta Ta Ta Ta Ta Ta Ta Ta Ta Ta Ta Ta Ta Ta Ta Ta Ta Ta Ta Ta Ta Ta Ta Ta Ta Ta Ta Ta Ta Ta Ta Ta Ta Ta Ta Ta Ta Ta Ta Ta Ta Ta Ta Ta Ta", "lowest_form_A": [[1.17, 1.59, 0.67], [3.5, 0.16, 23.69], [5.84, 1.59, 0.67], [8.18, 0.16, 23.69], [5.84, 4.45, 0.67], [8.18, 3.02, 23.69], [5.84, 7.32, 0.67], [8.18, 5.88, 23.69], [10.52, 4.45, 0.67], [12.85, 3.02, 23.69], [10.52, 7.32, 0.67], [12.85, 5.88, 23.69], [3.5, 0.74, 2.08], [1.17, 2.66, 3.4], [3.5, 1.67, 4.74], [1.18, 0.74, 6.13], [3.51, 2.66, 7.38], [1.27, 1.65, 8.86], [1.12, 2.81, 11.54], [3.51, 1.26, 12.72], [1.21, 2.13, 14.22], [3.51, 0.24, 15.51], [1.17, 1.19, 16.89], [3.51, 2.15, 18.25], [1.17, 0.25, 19.6], [3.5, 1.21, 20.96], [1.17, 2.17, 22.28], [8.18, 0.74, 2.08], [5.84, 2.66, 3.4], [8.18, 1.7, 4.76], [5.84, 0.74, 6.12], [8.18, 2.65, 7.48], [5.75, 1.65, 8.86], [8.18, 0.76, 10.09], [5.9, 2.81, 11.54], [8.18, 1.29, 12.83], [5.81, 2.13, 14.22], [8.18, 0.22, 15.53], [5.84, 1.19, 16.89], [8.18, 2.15, 18.25], [5.84, 0.25, 19.6], [8.18, 1.21, 20.96], [5.84, 2.17, 22.27], [8.18, 3.6, 2.09], [5.84, 5.52, 3.39], [8.18, 4.56, 4.76], [5.85, 3.6, 6.11], [8.18, 5.54, 7.48], [5.84, 4.52, 8.82], [8.18, 3.64, 10.1], [5.85, 5.66, 11.49], [8.18, 4.16, 12.88], [5.83, 5.0, 14.22], [8.18, 3.08, 15.56], [5.84, 4.06, 16.9], [8.18, 5.01, 18.25], [5.84, 3.11, 19.61], [8.18, 4.08, 20.96], [5.84, 5.03, 22.28], [8.18, 6.47, 2.09], [5.84, 8.38, 3.4], [8.18, 7.42, 4.78], [5.85, 6.46, 6.09], [8.18, 8.41, 7.57], [5.78, 7.37, 8.76], [8.18, 6.73, 10.13], [5.89, 8.52, 11.42], [8.18, 6.97, 12.9], [5.84, 7.87, 14.19], [8.18, 5.95, 15.56], [5.84, 6.92, 16.89], [8.18, 7.88, 18.24], [5.84, 5.97, 19.61], [8.18, 6.94, 20.96], [5.84, 7.89, 22.28], [12.85, 3.6, 2.08], [10.51, 5.52, 3.39], [12.85, 4.55, 4.73], [10.51, 3.6, 6.11], [12.86, 5.49, 7.45], [10.52, 4.53, 8.82], [12.86, 3.43, 10.08], [10.52, 5.66, 11.49], [12.86, 4.17, 12.79], [10.53, 5.0, 14.22], [12.86, 3.1, 15.53], [10.52, 4.06, 16.9], [12.85, 5.01, 18.26], [10.52, 3.11, 19.61], [12.85, 4.08, 20.96], [10.52, 5.03, 22.28], [12.85, 6.47, 2.09], [10.51, 8.38, 3.4], [12.85, 7.43, 4.75], [10.51, 6.46, 6.09], [12.86, 8.39, 7.44], [10.58, 7.37, 8.76], [12.86, 6.44, 10.1], [10.47, 8.52, 11.42], [12.85, 7.04, 12.8], [10.52, 7.86, 14.19], [12.86, 5.96, 15.55], [10.52, 6.92, 16.89], [12.85, 7.87, 18.24], [10.52, 5.97, 19.61], [12.85, 6.94, 20.96], [10.52, 7.89, 22.28]], "top_of_the_easiest_route_A": [[1.17, 1.59, 0.67], [3.5, 0.16, 23.69], [5.84, 1.59, 0.67], [8.18, 0.16, 23.69], [5.84, 4.45, 0.67], [8.18, 3.02, 23.69], [5.84, 7.32, 0.67], [8.18, 5.88, 23.69], [10.52, 4.45, 0.67], [12.85, 3.02, 23.69], [10.52, 7.32, 0.67], [12.85, 5.88, 23.69], [3.5, 0.75, 2.08], [1.16, 2.68, 3.4], [3.5, 1.68, 4.73], [1.16, 0.76, 6.12], [3.51, 2.67, 7.37], [1.26, 1.66, 8.87], [1.11, 2.88, 11.54], [3.51, 1.25, 12.67], [1.2, 2.1, 14.22], [3.51, 0.24, 15.49], [1.18, 1.18, 16.9], [3.5, 2.13, 18.25], [1.17, 0.24, 19.6], [3.5, 1.2, 20.96], [1.17, 2.16, 22.28], [8.18, 0.76, 2.08], [5.84, 2.67, 3.4], [8.18, 1.72, 4.77], [5.85, 0.76, 6.12], [8.18, 2.71, 7.52], [5.75, 1.66, 8.87], [8.18, 0.86, 10.06], [5.9, 2.88, 11.54], [8.18, 1.27, 12.88], [5.81, 2.1, 14.22], [8.18, 0.19, 15.56], [5.83, 1.18, 16.9], [8.18, 2.14, 18.25], [5.84, 0.24, 19.6], [8.18, 1.21, 20.96], [5.84, 2.16, 22.28], [8.18, 3.62, 2.09], [5.84, 5.53, 3.39], [8.18, 4.57, 4.79], [5.86, 3.62, 6.11], [8.18, 5.59, 7.58], [5.76, 4.53, 8.78], [8.18, 3.96, 10.18], [5.9, 5.73, 11.43], [8.18, 4.07, 12.97], [5.82, 4.98, 14.2], [8.18, 3.06, 15.58], [5.83, 4.05, 16.9], [8.18, 5.01, 18.25], [5.84, 3.1, 19.61], [8.18, 4.07, 20.96], [5.84, 5.03, 22.28], [8.18, 6.48, 2.08], [5.84, 8.4, 3.4], [8.18, 7.42, 4.74], [5.86, 6.48, 6.1], [8.18, 8.42, 7.43], [5.82, 7.4, 8.78], [8.18, 7.94, 10.21], [5.78, 8.59, 11.49], [8.18, 6.91, 12.85], [5.87, 7.83, 14.2], [8.18, 5.94, 15.54], [5.84, 6.91, 16.89], [8.18, 7.86, 18.24], [5.84, 5.96, 19.6], [8.18, 6.93, 20.96], [5.84, 7.89, 22.27], [12.85, 3.62, 2.08], [10.51, 5.53, 3.39], [12.85, 4.57, 4.74], [10.5, 3.62, 6.11], [12.85, 5.55, 7.44], [10.6, 4.54, 8.78], [12.85, 3.49, 10.07], [10.46, 5.73, 11.43], [12.85, 4.16, 12.76], [10.54, 4.97, 14.2], [12.86, 3.08, 15.52], [10.53, 4.04, 16.9], [12.85, 5.0, 18.26], [10.52, 3.1, 19.61], [12.85, 4.07, 20.97], [10.52, 5.03, 22.28], [12.85, 6.48, 2.08], [10.52, 8.4, 3.4], [12.85, 7.44, 4.75], [10.5, 6.48, 6.1], [12.85, 8.43, 7.45], [10.54, 7.4, 8.78], [12.85, 6.5, 10.11], [10.59, 8.59, 11.49], [12.86, 6.99, 12.82], [10.49, 7.83, 14.2], [12.86, 5.92, 15.54], [10.52, 6.91, 16.89], [12.85, 7.86, 18.25], [10.51, 5.96, 19.61], [12.85, 6.93, 20.96], [10.52, 7.89, 22.27]]}, "run_times": ["search for forms and paths on the learned potential PET-MAD, 2 runs (107 to 109 atoms): 206 to 3,347 s each on 16 vCPUs (AMD EPYC).", "r²SCAN relaxations of forms, paths and saddles in the DFT code, 35 runs (107 to 129 atoms): 29 to 9,274 s each on 8 vCPUs (AMD EPYC, Intel Xeon).", "search for forms and paths on the learned potential PET-MAD, 19 runs (107 to 129 atoms): 2 to 1,536 s each on 8 vCPUs (AMD EPYC, Intel Xeon).", "r²SCAN single point, with a search for lower electronic states, in the DFT code, 12 runs (107 to 109 atoms): 1,281 to 3,843 s each on 8 vCPUs (AMD EPYC, Intel Xeon).", "PBEsol stresses of the perfect crystal, for its lattice, in the DFT code (1 atoms): 38 s on 16 vCPUs (Intel Xeon).", "PBEsol single point, with a search for lower electronic states, in the DFT code, 7 runs (107 to 109 atoms): 769 to 1,206 s each on 8 vCPUs (AMD EPYC, Intel Xeon).", "RPBE stresses of the perfect crystal, for its lattice, in the DFT code (1 atoms): 9 s on 16 vCPUs (Intel Xeon).", "RPBE single point, with a search for lower electronic states, in the DFT code, 7 runs (107 to 109 atoms): 841 to 1,841 s each on 8 vCPUs (Intel Xeon).", "r²SCAN single point, with a search for lower electronic states, in the DFT code, 5 runs (127 to 129 atoms): 503 to 2,206 s each on 16 vCPUs (Intel Xeon).", "PBEsol single point, with a search for lower electronic states, in the DFT code, 4 runs (127 to 129 atoms): 16 to 24 s each on one H100.", "RPBE single point, with a search for lower electronic states, in the DFT code, 4 runs (127 to 129 atoms): 19 to 28 s each on one H100."]}